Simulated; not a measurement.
{"formula": "Cu15Ge4", "space_group": "I-43d", "property": "orbital make-up of the electronic states", "method": {"name": "r²SCAN, with Löwdin's projections of the states", "program": "our DFT code", "known_error": "In our tests on 61 crystals, our DFT code and VASP agreed within 0.05 eV on a centre and 1 point on a share nine times in ten, but another choice of orbitals often changes a share by 10 to 60% of itself, and typically moves a centre by 0.1 eV, or by 0.3 for an early metal's d and 0.7 for a metal's p."}, "notes": ["Our DFT code projects the states on free atoms' orbitals, made orthogonal by Löwdin's method, and our own script averages over energy, so counts and shares are approximate.", "A shell's centre is the mean energy of the middle 80% of its filled states, over all its element's atoms, and its marks are the means around their 10% and 90% points. Its count includes its share of the bonds, so a formally empty shell has one too.", "Energies are from the Fermi level, and states are counted down to −12 eV, or −17 for Ge 4s and Ge 4p. A shell may have gaps between its marks, so its centre is a mean and needn't be a level. Weight in a distant band can pull a mark far out, and the centre too.", "Densities of states are of both spins, and are converged to about 5%, except beside narrow peaks and in dips. Those at the Fermi level are averaged over about 0.1 eV, so beside a steep edge they take in its tail.", "The rest of the states lies in shells that aren't named, such as most elements' outer s, or in no orbital, as between the atoms. Most metals' empty p shells aren't projected on, so their neighbours' counts and shares take in part of that weight."], "values": {"filled_shells": {"Cu 3d": {"electrons_per_atom": 9.8, "centre_eV": -3.35, "lower_mark_eV": -4.8, "upper_mark_eV": -2.2}, "Ge 4s": {"electrons_per_atom": 1.5, "centre_eV": -9.62, "lower_mark_eV": -11.6, "upper_mark_eV": -2.5}, "Ge 4p": {"electrons_per_atom": 3.6, "centre_eV": -4.38, "lower_mark_eV": -7.2, "upper_mark_eV": -0.8}}, "states_at_the_fermi_level_per_eV_per_atom": 0.19, "mean_states_per_eV_per_atom_in_ranges_from_the_fermi_level": {"−1.5 to 0 eV": 0.34, "−0.3 to 0 eV": 0.23, "0 to 0.3 eV": 0.19, "0 to 1.5 eV": 0.2}, "shares_at_the_fermi_level_percent": {"Ge 4p": 34, "Cu 3d": 30, "Ge 4s": 4, "the rest": 32}, "states_at_the_fermi_level_per_eV_per_atom_of_its_element": {"Cu 3d": 0.072, "Ge 4s": 0.039, "Ge 4p": 0.31}}, "structure": {"cell": {"a": 9.778}, "sites": [["Cu", "12a", 0.375, 0, 0.25], ["Cu", "48e", 0.0377, 0.3926, 0.1659], ["Ge", "16c", 0.2048, 0.2048, 0.2048]], "relaxed_in": "r²SCAN", "starting_structure": "a guess, made by putting other elements into another crystal's structure, and relaxing or resizing it with learned potentials"}, "ground_state": {"method": "r²SCAN", "program": "our DFT code", "energy_above_hull_meV_per_atom": 15, "magnetic_order": "none"}, "notes_on_the_results": {"notes": ["Within 1.5 eV of the Fermi level the density of states, per eV and atom and averaged over about 0.1 eV, is highest (0.48) at the lower end of that range. Within 1.5 eV of the Fermi level it is lowest (0.091) at +0.95 eV."]}, "run_times": {"this_property": ["Our DFT code, r²SCAN single point with density of states (38 atoms, 5×5×5 k-mesh, 10×10×10 k-mesh for the density of states): 4.3 min on 16 vCPUs (Intel Xeon)."]}}